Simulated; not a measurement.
{"formula": "VWP2", "space_group": "Pmc2_1", "property": "magnetic ground state among collinear orders", "method": {"name": "r²SCAN", "program": "dft", "known_error": "On metals of V to Ni other than oxides and halides in our tests, it told rightly whether a magnet has a net moment or is an antiferromagnet in 82 of 96, made strong magnets' net moments 14% too large on average, and gave moments to 13 of 22 that have no magnetic order. Its competing phases and elements may have used any of our builds. Put on one zero, their energies agreed within 0.13 meV per atom in nine of ten, but about one magnetic run in fifty ended in another state."}, "notes": ["The moments are spins alone, and a site's is that within a sphere whose radius is about 0.4 of its atom's shortest bond.", "The values with spin–orbit coupling rest on a further run, with no atom moved and the spins started along c. All the others leave it out.", "Plain r²SCAN's moments in the antiferromagnetic metals that we tested were about right where the measured ones are large, but 1 to 2 μB too high where those are about 2 μB or less. Plain r²SCAN also gives moments, small or large, to many metals that have no magnetic order."], "caution": "Some of these results are doubtful; see the notes after them.", "values": {"magnetic_order": "antiferromagnetic", "kind_of_order_is_decided_in_this_method": false, "net_moment_μB_per_formula_unit": 0.0, "site_moments_μB": {"V": [0.53, -0.53]}, "with_spin_orbit": {"sizes_of_spin_moments_μB": {"V": 0.5}}, "without_it_on_the_same_k_points": {"sizes_of_spin_moments_μB": {"V": 0.51}}, "list_of_orders": [{"order": "the ground state's order (spins opposed in all of the V–V pairs at 2.91 Å and all at 6.07 Å)", "energy_meV_per_magnetic_atom": -0.3}, {"order": "parallel spins (0.3 μB on V)", "energy_meV_per_magnetic_atom": 0}, {"order": "spins opposed in all of the V–V pairs at 2.91 Å and none at 6.07 Å (0.3 μB on V)", "energy_meV_per_magnetic_atom": 0.6}, {"order": "no moments", "energy_meV_per_magnetic_atom": 1.7}]}, "structure": {"cell": {"a": 3.236, "b": 6.169, "c": 5.607}, "sites": [["V", "2a", 0, 0.0616, 0], ["W", "2b", 0.5, 0.4383, 0.0166], ["P", "2a", 0, 0.3099, 0.3202], ["P", "2b", 0.5, 0.1755, 0.6981]], "relaxed_in": "r²SCAN", "starting_structure": "a guess, made by putting other elements into another crystal's structure, and relaxing or resizing it with learned potentials"}, "ground_state": {"method": "r²SCAN", "program": "dft", "energy_above_hull_meV_per_atom": 52}, "notes_on_the_results": {"notes": ["By their coarse meshes of k-points, the list's energies can be several meV off.", "The crystal lies 52 meV per atom above another structure of this formula, one from our own calculations in space group P6_3/mmc.", "The magnetic order is undecided, since the lowest states are too close to rank with confidence. The values are for one of them. Spins are opposed in all of the V–V pairs at 2.90 Å and in all at 3.24 Å. The spins form alternating (102) layers, 2.1 Å apart. DFT often gives a metal weak moments that the real one lacks, so this one's may not be real.", "This is the lowest state found from 14 collinear starts. The list's distances and energies, per V, are from rougher runs with fewer k-points, on the structure relaxed from parallel spins. With the two compared states relaxed and with the full k-points, this state lies 3.5 meV per V below parallel spins."]}}